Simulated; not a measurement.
{"material": "I-42d AgGaTe₂(110) on R-3m CuAlO₂(01-12)", "family": "junctions of semiconductors and insulators", "design": {"substrate": "CuAlO2", "film": "AgGaTe2", "fit": 1}, "method": "One abrupt interface between two stoichiometric slabs in vacuum, at 0 K, with the film strained to the substrate. Indices are on the axes of each space group's standard setting. Each crystal was relaxed beforehand in r²SCAN+rVV10 in VASP. The learned potential PET-MAD ranked its faces and endings, and with D3 chose the arrangement, and but for magnetic metals and some other magnets set the film's thinning and inner displacements and each slab's far face, which DFT holds as they are. r²SCAN+rVV10 in our DFT code (PAW, 480 eV, dipole correction) relaxed up to 6 Å on each side of the interface, and the same atoms of each slab alone, for up to three pairs of endings. The values are those of the pair with the highest work of separation less the cost of its two cuts, which is the potential's less what the bare slabs gain in DFT. Band edges are those of the unstrained bulk crystals in HSE06, plus any spin–orbit shift from r²SCAN in VASP, lined up by the atoms' potentials in each slab's middle, and followed to the interface along any field there.", "check_against_measurements": {"summary": "The valence offsets were compared with published measurements on 103 pairs, whatever face was measured, and the conduction offsets on 40, many of them derived from measured gaps. They were 0.91 and 0.93 eV off (root mean square). Half of the valence offsets were within 0.38 eV, but 19 missed by over 1 eV, and the worst by 3.9 eV. Sorted afterwards, those with a face that is said to be made neutral by a partly filled plane, or with a warning of a field, did no better than predicting no change, and those with a gap of over 6 eV were about 1.2 eV off. The work and the dipole are unchecked. About a fifth of the library was added after this comparison: most of its magnets, ordered alloys and semimetals, every crystal of over 24 atoms, and those with Pr, Nd or a noble gas.", "properties": {"valence offset": {"bar": "missed, with a mean error in a change of 0.92 eV, against a bar of 0.35 and 1.76 for predicting no change", "least_change_taken_as_resolved": "0.95 eV"}, "conduction offset": {"bar": "missed, with a mean error in a change of 0.70 eV, against a bar of 0.35 and 1.42 for predicting no change", "least_change_taken_as_resolved": "0.95 eV"}}}, "known_limit": "Our DFT code often warns that a k-mesh, which is shifted off Γ, lacks the crystal's symmetry. For 107 bulk crystals with that warning, the HSE06 gaps were within 0.1 eV of VASP's. Its effect on the slabs is untested.", "warnings": ["Nothing tests how far the two crystals would react in time, or whether this interface could be grown. Other faces, endings or oxygen contents can give very different values."], "substrate": {"formula": "CuAlO2", "space_group": "R-3m", "lattice_lengths_A": [2.834, 2.834, 16.945], "face": "(01-12)", "cells_in_the_ending": 1, "outer_planes_before_relaxing": "O, CuAl at 0.5 Å, O at 1.0 Å, O at 2.4 Å", "on_the_relaxed_bare_face": "each element's outermost atom lies at a depth of 0.0 Å for O, 0.5 Å for Cu and 0.6 Å for Al", "hse06_gap_eV": 3.5, "r2scan_rvv10_gap_without_spin_orbit_coupling_eV": 2.24, "spin_orbit_coupling_included": true, "bare_ionisation_energy_eV": 5.93, "bare_electron_affinity_eV": 2.43}, "film": {"formula": "AgGaTe2", "space_group": "I-42d", "lattice_lengths_A": [6.32, 6.32, 12.068], "face": "(110)", "cells_in_the_ending": 1, "outer_planes_before_relaxing": "AgGaTe₂, AgGaTe₂ at 2.3 Å", "on_the_relaxed_bare_face": "each element's outermost atom lies at a depth of 0.0 Å for Te, 1.3 Å for Ga and 1.4 Å for Ag", "note": "The lattice lengths are the unstrained crystal's, and the bare levels the strained film's.", "hse06_gap_eV": 1.06, "r2scan_rvv10_gap_without_spin_orbit_coupling_eV": 0.77, "spin_orbit_coupling_included": true, "bare_ionisation_energy_eV": 5.12, "bare_electron_affinity_eV": 4.06}, "fit": "2 cells of AgGaTe₂(110) on 6 of CuAlO₂(01-12), with [1-10] along [2-1-10], in 100.0 Å² and 272 atoms; the film is strained by −2.5% and −4.9% in the plane and +3.4% along its normal", "values": {"valence_offset_eV": 1.32, "conduction_offset_eV": -1.12, "work_of_separation_J_per_m2": 0.54, "shortest_distance_across_A": 2.03, "interface_dipole_eV": 0.51, "alignment": "straddling (type I), with the lower conduction edge in AgGaTe₂ and the higher valence edge in AgGaTe₂"}, "standard_errors": {}, "definitions": {"valence_offset_eV": "The film's valence edge less the substrate's.", "conduction_offset_eV": "The film's conduction edge less the substrate's.", "work_of_separation_J_per_m2": "The energy to part the interface into two relaxed slabs, with the film still strained.", "shortest_distance_across_A": "The shortest distance between an atom of the substrate and one of the film.", "interface_dipole_eV": "How far joining raises the film's levels against the substrate's, from where a common vacuum level puts them."}, "search": ["the learned potential PET-MAD, with D3's dispersion, relaxed 32 placings, and has a work of separation of 0.53 J/m² for this one", "CuAlO₂ ends, before relaxing and in one cell of its face, in O, CuAl at 0.5 Å, O at 1.0 Å, O at 2.4 Å", "AgGaTe₂ ends, before relaxing and in one cell of its face, in AgGaTe₂, AgGaTe₂ at 2.3 Å"], "other_endings": [], "bonding": "shortest distance across 2.03 Å (Ga–O, the film's atom first); contacts within 1.17 times their covalent radii and 0.7 Å of both atoms' shortest: Ga–O 2.0 per nm² at 2.03–2.08 Å, Ga–Cu 2.0 per nm² at 2.65–2.69 Å, Te–Cu 4.0 per nm² at 2.81–3.03 Å, Ag–Cu 3.0 per nm² at 2.83–3.11 Å", "structure": {"cell_A": [[8.503, 0.0, 0.0], [0.0, 11.761, 0.0], [0.0, 0.0, 56.0]], "symbols": "O Cu Al O O Cu Al O O Cu Al O O Cu Al O O Cu Al O O Cu Al O O Cu Al O O Cu Al O O Cu Al O O Cu Al O O Cu Al O O Cu Al O O Cu Al O O Cu Al O O Cu Al O O Cu Al O O Cu Al O O Cu Al O O Cu Al O O Cu Al O O Cu Al O O Cu Al O O Cu Al O O Cu Al O O Cu Al O O Cu Al O O Cu Al O O Cu Al O O Cu Al O O Cu Al O O Cu Al O O Cu Al O O Cu Al O O Cu Al O O Cu Al O O Cu Al O O Cu Al O O Cu Al O O Cu Al O O Cu Al O O Cu Al O O Cu Al O O Cu Al O O Cu Al O O Cu Al O O Cu Al O O Cu Al O O Cu Al O Te Ag Ga Te Te Ag Ga Te Te Ag Ga Te Te Ag Ga Te Te Ag Ga Te Te Ag Ga Te Te Ag Ga Te Te Ag Ga Te Te Ag Ga Te Te Ag Ga Te Te Ag Ga Te Te Ag Ga Te Te Ag Ga Te Te Ag Ga Te Te Ag Ga Te Te Ag Ga Te Te Ag Ga Te Te Ag Ga Te Te Ag Ga Te Te Ag Ga Te", "substrate_atoms": 192, "positions_from_the_learned_potential_A": [[1.42, 2.82, 7.54], [1.42, 1.03, 8.03], [8.5, 3.79, 8.11], [1.42, 5.09, 8.45], [8.5, 3.54, 9.94], [0.0, 1.75, 10.41], [1.42, 4.71, 10.38], [8.5, 5.85, 10.89], [1.42, 4.25, 12.24], [1.42, 2.47, 12.75], [0.0, 5.41, 12.75], [1.42, 0.68, 13.27], [0.0, 4.94, 14.59], [0.0, 3.15, 15.11], [1.42, 0.21, 15.11], [0.0, 1.36, 15.63], [1.42, 5.62, 16.95], [1.42, 3.83, 17.47], [0.0, 0.89, 17.47], [1.42, 2.04, 17.98], [0.0, 0.42, 19.3], [0.0, 4.51, 19.82], [1.42, 1.57, 19.82], [0.01, 2.73, 20.35], [1.42, 1.12, 21.69], [1.42, 5.22, 22.22], [0.01, 2.28, 22.18], [1.44, 3.43, 22.73], [8.47, 1.82, 24.04], [8.5, 11.73, 24.44], [1.39, 3.0, 24.59], [8.5, 4.06, 25.08], [1.42, 8.7, 7.54], [1.42, 6.91, 8.03], [8.5, 9.67, 8.11], [1.42, 10.97, 8.45], [8.5, 9.42, 9.94], [0.0, 7.63, 10.41], [1.42, 10.59, 10.38], [8.5, 11.73, 10.89], [1.42, 10.14, 12.24], [1.42, 8.35, 12.75], [0.0, 11.29, 12.75], [1.42, 6.56, 13.27], [0.0, 10.82, 14.59], [0.0, 9.03, 15.11], [1.42, 6.09, 15.11], [0.0, 7.24, 15.63], [1.42, 11.5, 16.95], [1.42, 9.71, 17.47], [0.0, 6.77, 17.47], [1.42, 7.92, 17.98], [0.0, 6.3, 19.3], [0.0, 10.4, 19.82], [1.42, 7.45, 19.82], [0.01, 8.61, 20.35], [1.41, 7.0, 21.69], [1.42, 11.1, 22.22], [0.0, 8.15, 22.19], [1.4, 9.32, 22.73], [8.48, 7.73, 24.1], [8.47, 5.88, 24.61], [1.42, 8.9, 24.58], [8.43, 9.95, 25.25], [4.25, 2.82, 7.54], [4.25, 1.03, 8.03], [2.83, 3.79, 8.11], [4.25, 5.09, 8.45], [2.83, 3.54, 9.94], [2.84, 1.75, 10.41], [4.25, 4.71, 10.38], [2.83, 5.85, 10.89], [4.25, 4.25, 12.24], [4.25, 2.47, 12.75], [2.83, 5.41, 12.75], [4.25, 0.68, 13.27], [2.83, 4.94, 14.59], [2.83, 3.15, 15.11], [4.25, 0.21, 15.11], [2.83, 1.36, 15.63], [4.25, 5.62, 16.95], [4.25, 3.83, 17.47], [2.83, 0.89, 17.47], [4.25, 2.04, 17.98], [2.83, 0.42, 19.3], [2.83, 4.51, 19.82], [4.25, 1.57, 19.82], [2.83, 2.73, 20.35], [4.25, 1.12, 21.68], [4.25, 5.23, 22.18], [2.83, 2.27, 22.2], [4.24, 3.44, 22.66], [2.87, 1.86, 24.1], [2.83, 11.75, 24.62], [4.3, 3.06, 24.47], [2.88, 4.07, 25.26], [4.25, 8.7, 7.54], [4.25, 6.91, 8.03], [2.83, 9.67, 8.11], [4.25, 10.97, 8.45], [2.83, 9.42, 9.94], [2.84, 7.63, 10.41], [4.25, 10.59, 10.38], [2.83, 11.73, 10.89], [4.25, 10.14, 12.24], [4.25, 8.35, 12.75], [2.83, 11.29, 12.75], [4.25, 6.56, 13.27], [2.83, 10.82, 14.59], [2.83, 9.03, 15.11], [4.25, 6.09, 15.11], [2.83, 7.24, 15.63], [4.25, 11.5, 16.95], [4.25, 9.71, 17.47], [2.83, 6.77, 17.47], [4.25, 7.92, 17.98], [2.83, 6.3, 19.3], [2.83, 10.4, 19.82], [4.25, 7.45, 19.82], [2.83, 8.61, 20.35], [4.25, 7.0, 21.67], [4.24, 11.1, 22.19], [2.83, 8.15, 22.19], [4.24, 9.3, 22.68], [2.83, 7.68, 24.05], [2.84, 5.84, 24.42], [4.26, 8.9, 24.53], [2.83, 9.91, 25.11], [7.08, 2.82, 7.54], [7.09, 1.03, 8.03], [5.67, 3.79, 8.11], [7.08, 5.09, 8.45], [5.67, 3.54, 9.94], [5.67, 1.75, 10.41], [7.08, 4.71, 10.38], [5.67, 5.85, 10.89], [7.09, 4.25, 12.24], [7.09, 2.47, 12.75], [5.67, 5.41, 12.75], [7.09, 0.68, 13.27], [5.67, 4.94, 14.59], [5.67, 3.15, 15.11], [7.09, 0.21, 15.11], [5.67, 1.36, 15.63], [7.09, 5.62, 16.95], [7.09, 3.83, 17.47], [5.67, 0.89, 17.47], [7.09, 2.04, 17.98], [5.67, 0.42, 19.3], [5.67, 4.51, 19.82], [7.09, 1.57, 19.82], [5.66, 2.73, 20.34], [7.09, 1.12, 21.66], [7.09, 5.23, 22.17], [5.67, 2.26, 22.16], [7.09, 3.44, 22.64], [5.67, 1.81, 24.01], [5.65, 11.74, 24.5], [7.08, 3.09, 24.47], [5.68, 4.04, 25.07], [7.08, 8.7, 7.54], [7.09, 6.91, 8.03], [5.67, 9.67, 8.11], [7.08, 10.97, 8.45], [5.67, 9.42, 9.94], [5.67, 7.63, 10.41], [7.08, 10.59, 10.38], [5.67, 11.73, 10.89], [7.09, 10.14, 12.24], [7.09, 8.35, 12.75], [5.67, 11.29, 12.75], [7.09, 6.56, 13.27], [5.67, 10.82, 14.59], [5.67, 9.03, 15.11], [7.09, 6.09, 15.11], [5.67, 7.24, 15.63], [7.09, 11.5, 16.95], [7.09, 9.71, 17.47], [5.67, 6.77, 17.47], [7.09, 7.92, 17.98], [5.67, 6.3, 19.3], [5.67, 10.4, 19.82], [7.09, 7.45, 19.82], [5.67, 8.61, 20.34], [7.09, 7.01, 21.67], [7.1, 11.11, 22.16], [5.66, 8.15, 22.17], [7.1, 9.33, 22.64], [5.7, 7.69, 23.99], [5.72, 5.87, 24.58], [7.05, 8.95, 24.45], [5.67, 9.94, 25.03], [3.35, 9.68, 48.46], [1.15, 2.7, 47.11], [1.43, 8.68, 47.21], [3.49, 4.03, 47.79], [1.18, 6.68, 45.58], [7.63, 4.69, 45.83], [3.35, 5.26, 45.51], [5.58, 6.59, 45.32], [3.37, 3.79, 43.32], [1.3, 8.05, 43.21], [1.3, 2.25, 43.22], [3.48, 9.67, 43.12], [5.62, 6.74, 41.0], [3.44, 5.11, 40.91], [7.68, 5.19, 40.91], [1.25, 6.72, 40.8], [3.37, 9.67, 38.7], [1.3, 2.17, 38.59], [1.3, 8.13, 38.59], [3.48, 3.79, 38.5], [1.36, 6.74, 36.38], [7.69, 5.11, 36.28], [3.43, 5.19, 36.29], [5.5, 6.72, 36.18], [3.37, 3.79, 34.07], [1.3, 8.05, 33.96], [1.3, 2.25, 33.97], [3.48, 9.67, 33.87], [5.6, 6.66, 31.81], [3.43, 4.99, 31.55], [7.7, 5.17, 31.65], [1.28, 6.7, 31.58], [3.51, 9.59, 29.51], [5.72, 7.82, 29.37], [1.36, 8.14, 29.41], [3.41, 3.64, 29.15], [1.15, 6.84, 27.12], [7.15, 5.82, 27.29], [3.13, 5.09, 27.0], [4.79, 7.06, 26.94], [7.61, 3.79, 48.46], [5.4, 8.58, 47.11], [5.68, 2.8, 47.21], [7.74, 9.91, 47.79], [5.43, 0.8, 45.58], [3.38, 10.57, 45.83], [7.6, 11.14, 45.51], [1.33, 0.71, 45.32], [7.63, 9.67, 43.32], [5.56, 2.17, 43.21], [5.56, 8.13, 43.22], [7.74, 3.79, 43.12], [1.36, 0.86, 41.0], [7.69, 10.99, 40.91], [3.43, 11.07, 40.91], [5.5, 0.84, 40.8], [7.63, 3.79, 38.7], [5.56, 8.05, 38.59], [5.56, 2.25, 38.59], [7.74, 9.67, 38.5], [5.62, 0.86, 36.38], [3.44, 10.99, 36.28], [7.68, 11.07, 36.29], [1.25, 0.84, 36.18], [7.63, 9.67, 34.07], [5.56, 2.17, 33.96], [5.56, 8.13, 33.97], [7.74, 3.79, 33.87], [1.3, 0.77, 31.83], [7.6, 10.9, 31.59], [3.43, 11.07, 31.64], [5.49, 0.88, 31.56], [7.59, 3.94, 29.35], [1.12, 2.12, 29.51], [5.62, 2.25, 29.32], [7.77, 9.63, 29.15], [5.87, 0.84, 27.13], [3.55, 11.16, 27.28], [8.07, 11.08, 26.97], [1.41, 1.1, 26.99]], "relaxed_positions_A": [[1.42, 2.82, 7.54], [1.42, 1.03, 8.03], [8.5, 3.79, 8.11], [1.42, 5.09, 8.45], [8.5, 3.54, 9.94], [0.0, 1.75, 10.41], [1.42, 4.71, 10.38], [8.5, 5.85, 10.89], [1.42, 4.25, 12.24], [1.42, 2.47, 12.75], [0.0, 5.41, 12.75], [1.42, 0.68, 13.27], [0.0, 4.94, 14.59], [0.0, 3.15, 15.11], [1.42, 0.21, 15.11], [0.0, 1.36, 15.63], [1.42, 5.62, 16.95], [1.42, 3.83, 17.47], [0.0, 0.89, 17.47], [1.42, 2.04, 17.98], [0.0, 0.42, 19.3], [0.0, 4.51, 19.82], [1.42, 1.57, 19.82], [0.01, 2.73, 20.34], [1.42, 1.11, 21.68], [1.41, 5.21, 22.22], [0.01, 2.27, 22.19], [1.43, 3.42, 22.74], [8.47, 1.79, 24.03], [8.48, 11.71, 24.42], [1.39, 2.97, 24.6], [8.5, 4.03, 25.07], [1.42, 8.7, 7.54], [1.42, 6.91, 8.03], [8.5, 9.67, 8.11], [1.42, 10.97, 8.45], [8.5, 9.42, 9.94], [0.0, 7.63, 10.41], [1.42, 10.59, 10.38], [8.5, 11.73, 10.89], [1.42, 10.14, 12.24], [1.42, 8.35, 12.75], [0.0, 11.29, 12.75], [1.42, 6.56, 13.27], [0.0, 10.82, 14.59], [0.0, 9.03, 15.11], [1.42, 6.09, 15.11], [0.0, 7.24, 15.63], [1.42, 11.5, 16.95], [1.42, 9.71, 17.47], [0.0, 6.77, 17.47], [1.42, 7.92, 17.98], [0.0, 6.3, 19.3], [0.0, 10.4, 19.82], [1.42, 7.45, 19.82], [0.01, 8.61, 20.34], [1.41, 6.99, 21.68], [1.42, 11.09, 22.22], [0.0, 8.14, 22.19], [1.4, 9.3, 22.73], [8.48, 7.72, 24.09], [8.46, 5.85, 24.58], [1.43, 8.88, 24.57], [8.43, 9.93, 25.24], [4.25, 2.82, 7.54], [4.25, 1.03, 8.03], [2.83, 3.79, 8.11], [4.25, 5.09, 8.45], [2.83, 3.54, 9.94], [2.84, 1.75, 10.41], [4.25, 4.71, 10.38], [2.83, 5.85, 10.89], [4.25, 4.25, 12.24], [4.25, 2.47, 12.75], [2.83, 5.41, 12.75], [4.25, 0.68, 13.27], [2.83, 4.94, 14.59], [2.83, 3.15, 15.11], [4.25, 0.21, 15.11], [2.83, 1.36, 15.63], [4.25, 5.62, 16.95], [4.25, 3.83, 17.47], [2.83, 0.89, 17.47], [4.25, 2.04, 17.98], [2.83, 0.42, 19.3], [2.83, 4.51, 19.82], [4.25, 1.57, 19.82], [2.83, 2.73, 20.34], [4.24, 1.11, 21.67], [4.26, 5.22, 22.18], [2.83, 2.26, 22.2], [4.24, 3.43, 22.66], [2.87, 1.83, 24.09], [2.85, 11.73, 24.6], [4.29, 3.03, 24.47], [2.88, 4.05, 25.26], [4.25, 8.7, 7.54], [4.25, 6.91, 8.03], [2.83, 9.67, 8.11], [4.25, 10.97, 8.45], [2.83, 9.42, 9.94], [2.84, 7.63, 10.41], [4.25, 10.59, 10.38], [2.83, 11.73, 10.89], [4.25, 10.14, 12.24], [4.25, 8.35, 12.75], [2.83, 11.29, 12.75], [4.25, 6.56, 13.27], [2.83, 10.82, 14.59], [2.83, 9.03, 15.11], [4.25, 6.09, 15.11], [2.83, 7.24, 15.63], [4.25, 11.5, 16.95], [4.25, 9.71, 17.47], [2.83, 6.77, 17.47], [4.25, 7.92, 17.98], [2.83, 6.3, 19.3], [2.83, 10.4, 19.82], [4.25, 7.45, 19.82], [2.83, 8.61, 20.34], [4.25, 6.99, 21.66], [4.24, 11.09, 22.2], [2.83, 8.15, 22.2], [4.24, 9.3, 22.67], [2.83, 7.66, 24.04], [2.84, 5.82, 24.41], [4.26, 8.89, 24.53], [2.83, 9.9, 25.1], [7.08, 2.82, 7.54], [7.09, 1.03, 8.03], [5.67, 3.79, 8.11], [7.08, 5.09, 8.45], [5.67, 3.54, 9.94], [5.67, 1.75, 10.41], [7.08, 4.71, 10.38], [5.67, 5.85, 10.89], [7.09, 4.25, 12.24], [7.09, 2.47, 12.75], [5.67, 5.41, 12.75], [7.09, 0.68, 13.27], [5.67, 4.94, 14.59], [5.67, 3.15, 15.11], [7.09, 0.21, 15.11], [5.67, 1.36, 15.63], [7.09, 5.62, 16.95], [7.09, 3.83, 17.47], [5.67, 0.89, 17.47], [7.09, 2.04, 17.98], [5.67, 0.42, 19.3], [5.67, 4.51, 19.82], [7.09, 1.57, 19.82], [5.67, 2.73, 20.33], [7.09, 1.12, 21.65], [7.08, 5.22, 22.19], [5.67, 2.26, 22.17], [7.08, 3.43, 22.64], [5.67, 1.79, 24.0], [5.64, 11.71, 24.46], [7.08, 3.06, 24.47], [5.67, 4.02, 25.06], [7.08, 8.7, 7.54], [7.09, 6.91, 8.03], [5.67, 9.67, 8.11], [7.08, 10.97, 8.45], [5.67, 9.42, 9.94], [5.67, 7.63, 10.41], [7.08, 10.59, 10.38], [5.67, 11.73, 10.89], [7.09, 10.14, 12.24], [7.09, 8.35, 12.75], [5.67, 11.29, 12.75], [7.09, 6.56, 13.27], [5.67, 10.82, 14.59], [5.67, 9.03, 15.11], [7.09, 6.09, 15.11], [5.67, 7.24, 15.63], [7.09, 11.5, 16.95], [7.09, 9.71, 17.47], [5.67, 6.77, 17.47], [7.09, 7.92, 17.98], [5.67, 6.3, 19.3], [5.67, 10.4, 19.82], [7.09, 7.45, 19.82], [5.67, 8.61, 20.33], [7.09, 7.0, 21.66], [7.09, 11.1, 22.16], [5.66, 8.14, 22.17], [7.1, 9.32, 22.65], [5.7, 7.67, 23.98], [5.72, 5.84, 24.54], [7.05, 8.92, 24.45], [5.67, 9.92, 25.03], [3.34, 9.69, 48.47], [1.14, 2.71, 47.12], [1.42, 8.7, 47.22], [3.48, 4.04, 47.81], [1.16, 6.69, 45.59], [7.62, 4.7, 45.84], [3.34, 5.27, 45.52], [5.57, 6.6, 45.33], [3.36, 3.8, 43.33], [1.29, 8.06, 43.22], [1.29, 2.26, 43.23], [3.47, 9.68, 43.13], [5.6, 6.75, 41.02], [3.43, 5.12, 40.92], [7.67, 5.2, 40.92], [1.24, 6.74, 40.82], [3.36, 9.68, 38.71], [1.29, 2.18, 38.6], [1.29, 8.14, 38.61], [3.47, 3.8, 38.51], [1.35, 6.75, 36.39], [7.68, 5.12, 36.3], [3.42, 5.2, 36.3], [5.49, 6.74, 36.19], [3.36, 3.8, 34.09], [1.29, 8.06, 33.98], [1.29, 2.26, 33.98], [3.47, 9.68, 33.89], [5.59, 6.67, 31.83], [3.42, 5.01, 31.56], [7.7, 5.18, 31.67], [1.29, 6.71, 31.59], [3.48, 9.63, 29.51], [5.67, 7.87, 29.41], [1.36, 8.13, 29.4], [3.44, 3.66, 29.15], [1.17, 6.84, 27.09], [7.18, 5.79, 27.29], [3.16, 5.08, 26.98], [4.84, 7.04, 26.94], [7.59, 3.81, 48.47], [5.39, 8.59, 47.12], [5.67, 2.81, 47.22], [7.73, 9.92, 47.81], [5.42, 0.81, 45.59], [3.37, 10.58, 45.84], [7.59, 11.15, 45.52], [1.31, 0.72, 45.33], [7.61, 9.68, 43.33], [5.54, 2.18, 43.22], [5.55, 8.14, 43.23], [7.72, 3.8, 43.13], [1.35, 0.87, 41.02], [7.68, 11.0, 40.92], [3.42, 11.08, 40.92], [5.49, 0.85, 40.82], [7.61, 3.8, 38.71], [5.54, 8.06, 38.6], [5.55, 2.26, 38.61], [7.72, 9.68, 38.51], [5.6, 0.87, 36.39], [3.43, 11.0, 36.3], [7.67, 11.08, 36.3], [1.24, 0.85, 36.19], [7.61, 9.68, 34.09], [5.54, 2.18, 33.98], [5.55, 8.14, 33.98], [7.72, 3.8, 33.89], [1.29, 0.79, 31.83], [7.59, 10.91, 31.59], [3.42, 11.09, 31.67], [5.49, 0.88, 31.57], [7.59, 3.94, 29.37], [1.15, 2.17, 29.52], [5.63, 2.23, 29.32], [7.76, 9.63, 29.14], [5.9, 0.87, 27.1], [3.57, 11.21, 27.28], [8.09, 11.05, 26.96], [1.41, 1.09, 27.01]], "largest_force_eV_per_A": 0.051}, "run_times": ["structure search with the learned potential PET-MAD and D3 (272 atoms): 696 s on 16 vCPUs (AMD EPYC).", "r²SCAN+rVV10 potentials and edges of a bulk crystal in our DFT code, 2 runs (4 to 8 atoms): 5 to 8 s each on 16 vCPUs (AMD EPYC).", "HSE06 band edges of a bulk crystal in our DFT code, 2 runs (4 to 8 atoms): 6 to 13 s each on 16 vCPUs (AMD EPYC).", "r²SCAN+rVV10 relaxation of a slab in our DFT code, 3 runs (80 to 272 atoms): 207 to 644 s each on 16 vCPUs (AMD EPYC, Intel Xeon).", "r²SCAN+rVV10 single point of a slab in our DFT code (272 atoms): 406 s on 60 vCPUs (AMD EPYC).", "r²SCAN+rVV10 single point of a slab in our DFT code, 2 runs (80 to 192 atoms): 87 to 291 s each on 16 vCPUs (AMD EPYC, Intel Xeon)."]}